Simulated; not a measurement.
{"series": "Fe clusters on Ti(0001)", "what_changes": "the number of atoms", "about": "These values are gathered from the members' own records, and the series may have further members that aren't given here. A pair of members is compared in the methods that have both. The methods disagree on it if two put it in opposite orders, each by more than any stated margin, and it's otherwise too close to tell if one is within that margin. Signs are counted likewise. A percentage is null where the mean size is within the margin. Agreement between methods doesn't show that they're right.", "quantities": [{"quantity": "binding of the last atom, against a lone adatom, in eV", "methods_and_checks": ["Slab DFT in our DFT code, on the lowest flat and heaped clusters that a search with learned potentials and DFT found. Each semilocal method relaxed those, and any hybrid's or VASP's values are single points. A positive binding is a gain. One that breaks or much stretches a bond of the slab counts as reacted, and is used only where no other was found, or where most clusters react. A cluster is heaped if an atom sits on top of others, or stands over 1.2 Å above one and clearly further from the slab, so an upright one counts. Any other is called flat, and can be tilted, puckered or even three-dimensional. Either may be a saddle. This method missed our own marks against measurements. In r²SCAN+rVV10, dimers' binding on metals had a median error of 47% (0.09 eV; always guessing the measured median gives 34%), too strong in 6 of 14, with the right sign in 10 of 11 changes over 0.1 eV. Lone atoms' binding, nearly all on metals, had a median error of 26% (0.53 eV; always guessing the measured median gives 15%), too strong in 21 of 26, with the right sign in 48 of 62 changes over 0.1 eV. Whether the flat cluster of six is the lower gave the observed wetting in 50 of 59 pairs, and wrongly said 'wets' in 9 and 'does not wet' in 0, while guessing that metals alone are wetted gets 50. No nitride, silica or passivated face was among these. The search can miss a form's lowest cluster, and the slab, its mesh or a sheet's cell can be too small. A search of twice the effort from another seed, on 25 random pairs whose surface mostly stays intact, ended over 0.1 eV lower for 8 of 129 structures and as much higher for 1 (by at most 1.2 eV, or 11% of that one's binding against free atoms). It found 6 forms that the first hadn't, and missed 3. With a denser mesh (and a metal one layer thicker) or a wider sheet, the binding per atom of 12 clusters of four against free atoms moved by at most 0.09 eV (2%). Heaped less flat moved by at most 0.11 eV (10% of its mean size), but for one case whose new search missed the lowest heap, by 2.0 eV."], "members": [{"member": "2 atoms", "note": "Its own record lists doubts.", "PBEsol": -0.09, "r²SCAN+rVV10": 0.42, "RPBE": 0.12}, {"member": "3 atoms", "note": "A reacted structure lies 0.6 eV lower in PBEsol. Its own record lists doubts.", "PBEsol": 0.09, "r²SCAN+rVV10": 0.62, "RPBE": 0.29}, {"member": "4 atoms", "note": "Its own record lists doubts.", "PBEsol": 0.17, "r²SCAN+rVV10": 0.39, "RPBE": 0.22}, {"member": "5 atoms", "note": "Its own record lists doubts.", "PBEsol": 0.2, "r²SCAN+rVV10": 0.7, "RPBE": 0.36}, {"member": "6 atoms", "note": "Its own record lists doubts.", "PBEsol": 0.15, "r²SCAN+rVV10": 0.35, "RPBE": 0.14}], "agreement": {"margin": 0.05, "r²SCAN+rVV10 against PBEsol": {"on_each_member's_sign": {"agree": 4, "disagree": 1}, "on_each_pair's_order": {"agree": 3, "disagree": 3, "too_close_to_tell": 4}, "mean_difference": 0.392, "mean_absolute_difference_as_percent_of_the_mean_size": 280.0, "mean_absolute_difference_in_changes_between_members_as_percent_of_their_mean_size": 143.9}, "RPBE against PBEsol": {"on_each_member's_sign": {"agree": 4, "disagree": 1}, "on_each_pair's_order": {"agree": 4, "disagree": 2, "too_close_to_tell": 4}, "mean_difference": 0.122, "mean_absolute_difference_as_percent_of_the_mean_size": 90.0, "mean_absolute_difference_in_changes_between_members_as_percent_of_their_mean_size": 89.4}}}, {"quantity": "energy per atom over the bulk metal, in eV", "methods_and_checks": ["Slab DFT in our DFT code, on the lowest flat and heaped clusters that a search with learned potentials and DFT found. Each semilocal method relaxed those, and any hybrid's or VASP's values are single points. A positive binding is a gain. One that breaks or much stretches a bond of the slab counts as reacted, and is used only where no other was found, or where most clusters react. A cluster is heaped if an atom sits on top of others, or stands over 1.2 Å above one and clearly further from the slab, so an upright one counts. Any other is called flat, and can be tilted, puckered or even three-dimensional. Either may be a saddle. This method missed our own marks against measurements. In r²SCAN+rVV10, dimers' binding on metals had a median error of 47% (0.09 eV; always guessing the measured median gives 34%), too strong in 6 of 14, with the right sign in 10 of 11 changes over 0.1 eV. Lone atoms' binding, nearly all on metals, had a median error of 26% (0.53 eV; always guessing the measured median gives 15%), too strong in 21 of 26, with the right sign in 48 of 62 changes over 0.1 eV. Whether the flat cluster of six is the lower gave the observed wetting in 50 of 59 pairs, and wrongly said 'wets' in 9 and 'does not wet' in 0, while guessing that metals alone are wetted gets 50. No nitride, silica or passivated face was among these. The search can miss a form's lowest cluster, and the slab, its mesh or a sheet's cell can be too small. A search of twice the effort from another seed, on 25 random pairs whose surface mostly stays intact, ended over 0.1 eV lower for 8 of 129 structures and as much higher for 1 (by at most 1.2 eV, or 11% of that one's binding against free atoms). It found 6 forms that the first hadn't, and missed 3. With a denser mesh (and a metal one layer thicker) or a wider sheet, the binding per atom of 12 clusters of four against free atoms moved by at most 0.09 eV (2%). Heaped less flat moved by at most 0.11 eV (10% of its mean size), but for one case whose new search missed the lowest heap, by 2.0 eV."], "members": [{"member": "2 atoms", "note": "Its own record lists doubts.", "PBEsol": 0.44, "r²SCAN+rVV10": 0.76, "RPBE": 0.35}, {"member": "3 atoms", "note": "A reacted structure lies 0.6 eV lower in PBEsol. Its own record lists doubts.", "PBEsol": 0.4, "r²SCAN+rVV10": 0.63, "RPBE": 0.28}, {"member": "4 atoms", "note": "Its own record lists doubts.", "PBEsol": 0.35, "r²SCAN+rVV10": 0.62, "RPBE": 0.26}, {"member": "5 atoms", "note": "Its own record lists doubts.", "PBEsol": 0.32, "r²SCAN+rVV10": 0.55, "RPBE": 0.22}, {"member": "6 atoms", "note": "Its own record lists doubts.", "PBEsol": 0.31, "r²SCAN+rVV10": 0.56, "RPBE": 0.22}], "agreement": {"margin": 0.04, "r²SCAN+rVV10 against PBEsol": {"on_each_member's_sign": {"agree": 5, "disagree": 0}, "on_each_pair's_order": {"agree": 5, "disagree": 0, "too_close_to_tell": 5}, "mean_difference": 0.26, "mean_absolute_difference_as_percent_of_the_mean_size": 71.4, "mean_absolute_difference_in_changes_between_members_as_percent_of_their_mean_size": 64.7}, "RPBE against PBEsol": {"on_each_member's_sign": {"agree": 5, "disagree": 0}, "on_each_pair's_order": {"agree": 5, "disagree": 0, "too_close_to_tell": 5}, "mean_difference": -0.098, "mean_absolute_difference_as_percent_of_the_mean_size": 26.9, "mean_absolute_difference_in_changes_between_members_as_percent_of_their_mean_size": 20.6}}}, {"quantity": "heaped less flat, for the whole cluster (positive if flat is lower), in eV", "methods_and_checks": ["Slab DFT in our DFT code, on the lowest flat and heaped clusters that a search with learned potentials and DFT found. Each semilocal method relaxed those, and any hybrid's or VASP's values are single points. A positive binding is a gain. One that breaks or much stretches a bond of the slab counts as reacted, and is used only where no other was found, or where most clusters react. A cluster is heaped if an atom sits on top of others, or stands over 1.2 Å above one and clearly further from the slab, so an upright one counts. Any other is called flat, and can be tilted, puckered or even three-dimensional. Either may be a saddle. This method missed our own marks against measurements. In r²SCAN+rVV10, dimers' binding on metals had a median error of 47% (0.09 eV; always guessing the measured median gives 34%), too strong in 6 of 14, with the right sign in 10 of 11 changes over 0.1 eV. Lone atoms' binding, nearly all on metals, had a median error of 26% (0.53 eV; always guessing the measured median gives 15%), too strong in 21 of 26, with the right sign in 48 of 62 changes over 0.1 eV. Whether the flat cluster of six is the lower gave the observed wetting in 50 of 59 pairs, and wrongly said 'wets' in 9 and 'does not wet' in 0, while guessing that metals alone are wetted gets 50. No nitride, silica or passivated face was among these. The search can miss a form's lowest cluster, and the slab, its mesh or a sheet's cell can be too small. A search of twice the effort from another seed, on 25 random pairs whose surface mostly stays intact, ended over 0.1 eV lower for 8 of 129 structures and as much higher for 1 (by at most 1.2 eV, or 11% of that one's binding against free atoms). It found 6 forms that the first hadn't, and missed 3. With a denser mesh (and a metal one layer thicker) or a wider sheet, the binding per atom of 12 clusters of four against free atoms moved by at most 0.09 eV (2%). Heaped less flat moved by at most 0.11 eV (10% of its mean size), but for one case whose new search missed the lowest heap, by 2.0 eV."], "members": [{"member": "4 atoms", "note": "Its own record lists doubts.", "PBEsol": 1.94, "r²SCAN+rVV10": 1.42, "RPBE": 1.56}, {"member": "5 atoms", "note": "Its own record lists doubts.", "PBEsol": 1.76, "r²SCAN+rVV10": 1.65, "RPBE": 1.63}, {"member": "6 atoms", "note": "Its own record lists doubts.", "PBEsol": 0.83, "r²SCAN+rVV10": 0.28, "RPBE": 0.51}], "agreement": {"margin": 0.05, "r²SCAN+rVV10 against PBEsol": {"on_each_member's_sign": {"agree": 3, "disagree": 0}, "on_each_pair's_order": {"agree": 2, "disagree": 1}, "mean_difference": -0.393, "mean_absolute_difference_as_percent_of_the_mean_size": 26.0, "mean_absolute_difference_in_changes_between_members_as_percent_of_their_mean_size": 39.6}, "RPBE against PBEsol": {"on_each_member's_sign": {"agree": 3, "disagree": 0}, "on_each_pair's_order": {"agree": 2, "disagree": 1}, "mean_difference": -0.277, "mean_absolute_difference_as_percent_of_the_mean_size": 18.3, "mean_absolute_difference_in_changes_between_members_as_percent_of_their_mean_size": 22.5}}}]}